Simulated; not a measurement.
{"material": "Pbca PdS₂(001) on Pm-3m BaSnO₃(110)", "family": "junctions of semiconductors and insulators", "design": {"substrate": "BaSnO3", "film": "PdS2", "fit": 1}, "method": "One abrupt interface between two stoichiometric slabs in vacuum, at 0 K, with the film strained to the substrate. Indices are on the axes of each space group's standard setting. Each crystal was relaxed beforehand in r²SCAN+rVV10 in VASP. The learned potential PET-MAD ranked its faces and endings, and with D3 chose the arrangement, and but for magnetic metals and some other magnets set the film's thinning and inner displacements and each slab's far face, which DFT holds as they are. r²SCAN+rVV10 in our DFT code (PAW, 480 eV, dipole correction) relaxed up to 6 Å on each side of the interface, and the same atoms of each slab alone, for up to three pairs of endings. The values are those of the pair with the highest work of separation less the cost of its two cuts, which is the potential's less what the bare slabs gain in DFT. Band edges are those of the unstrained bulk crystals in HSE06, plus any spin–orbit shift from r²SCAN in VASP, lined up by the atoms' potentials in each slab's middle, and followed to the interface along any field there.", "check_against_measurements": {"summary": "The valence offsets were compared with published measurements on 103 pairs, whatever face was measured, and the conduction offsets on 40, many of them derived from measured gaps. They were 0.91 and 0.93 eV off (root mean square). Half of the valence offsets were within 0.38 eV, but 19 missed by over 1 eV, and the worst by 3.9 eV. Sorted afterwards, those with a face that is said to be made neutral by a partly filled plane, or with a warning of a field, did no better than predicting no change, and those with a gap of over 6 eV were about 1.2 eV off. The work and the dipole are unchecked. About a fifth of the library was added after this comparison: most of its magnets, ordered alloys and semimetals, every crystal of over 24 atoms, and those with Pr, Nd or a noble gas.", "properties": {"valence offset": {"bar": "missed, with a mean error in a change of 0.92 eV, against a bar of 0.35 and 1.76 for predicting no change", "least_change_taken_as_resolved": "0.95 eV"}, "conduction offset": {"bar": "missed, with a mean error in a change of 0.70 eV, against a bar of 0.35 and 1.42 for predicting no change", "least_change_taken_as_resolved": "0.95 eV"}}}, "warnings": ["Nothing tests how far the two crystals would react in time, or whether this interface could be grown. Other faces, endings or oxygen contents can give very different values."], "caution": "Some of these results are doubtful; see the notes after them.", "substrate": {"formula": "BaSnO3", "space_group": "Pm-3m", "lattice_lengths_A": [4.123, 4.123, 4.123], "face": "(110)", "cells_in_the_ending": 1, "outer_planes_before_relaxing": "O, BaSnO at 1.5 Å, O₂ at 2.9 Å (the cut goes through a plane of O₂, and leaves it partly filled, with O)", "on_the_relaxed_bare_face": "each element's outermost atom lies at a depth of 0.0 Å for O, 1.0 Å for Ba and 1.2 Å for Sn", "hse06_gap_eV": 2.58, "r2scan_rvv10_gap_without_spin_orbit_coupling_eV": 1.63, "spin_orbit_coupling_included": true, "bare_ionisation_energy_eV": 7.59, "bare_electron_affinity_eV": 5.0}, "film": {"formula": "PdS2", "space_group": "Pbca", "lattice_lengths_A": [5.48, 5.559, 7.543], "face": "(001)", "cells_in_the_ending": 1, "outer_planes_before_relaxing": "S₂, Pd₂ at 0.6 Å, S₂ at 1.2 Å", "on_the_relaxed_bare_face": "each element's outermost atom lies at a depth of 0.0 Å for S and 0.6 Å for Pd", "note": "The lattice lengths are the unstrained crystal's, and the bare levels the strained film's.", "hse06_gap_eV": 0.91, "r2scan_rvv10_gap_without_spin_orbit_coupling_eV": 0.12, "spin_orbit_coupling_included": true, "bare_ionisation_energy_eV": 5.4, "bare_electron_affinity_eV": 4.49}, "fit": "3 cells of PdS₂(001) on 4 of BaSnO₃(110), with [010] along [1-10], in 96.2 Å² and 248 atoms; the film is strained by +4.9% and +0.3% in the plane and −5.4% along its normal", "values": {"valence_offset_eV": 2.51, "conduction_offset_eV": 0.83, "work_of_separation_J_per_m2": 0.42, "shortest_distance_across_A": 1.59, "interface_dipole_eV": 0.31, "alignment": "staggered (type II), with the lower conduction edge in BaSnO₃ and the higher valence edge in PdS₂"}, "standard_errors": {"valence_offset_eV": 0.2, "conduction_offset_eV": 0.2, "interface_dipole_eV": 0.2}, "definitions": {"valence_offset_eV": "The film's valence edge less the substrate's.", "conduction_offset_eV": "The film's conduction edge less the substrate's.", "work_of_separation_J_per_m2": "The energy to part the interface into two relaxed slabs, with the film still strained.", "shortest_distance_across_A": "The shortest distance between an atom of the substrate and one of the film.", "interface_dipole_eV": "How far joining raises the film's levels against the substrate's, from where a common vacuum level puts them.", "standard_errors": "Rough allowances for tied endings, a field in a slab, charge in r²SCAN's bands or a semimetal's gap on the k-mesh. They aren't statistical, and leave out the method's own error."}, "search": ["the learned potential PET-MAD, with D3's dispersion, relaxed 32 placings, and has a work of separation of 0.58 J/m² for this one", "BaSnO₃ ends, before relaxing and in one cell of its face, in O, BaSnO at 1.5 Å, O₂ at 2.9 Å (the cut goes through a plane of O₂, and leaves it partly filled, with O)", "PdS₂ ends, before relaxing and in one cell of its face, in S₂, Pd₂ at 0.6 Å, S₂ at 1.2 Å"], "other_endings": [], "bonding": "shortest distance across 1.59 Å (S–O, the film's atom first); contacts within 1.17 times their covalent radii and 0.7 Å of both atoms' shortest: S–O 1.0 per nm² at 1.59 Å, S–Ba 4.2 per nm² at 3.36–3.70 Å, Pd–Ba 2.1 per nm² at 3.76–3.81 Å", "structure": {"cell_A": [[0.0, 5.831, 0.0], [-16.493, 0.0, 0.0], [0.0, 0.0, 56.0]], "symbols": "O Ba Sn O O O Ba Sn O O O Ba Sn O O O Ba Sn O O O Ba Sn O O O Ba Sn O O O Ba Sn O O O Ba Sn O O O Ba Sn O O O Ba Sn O O O Ba Sn O O O Ba Sn O O O Ba Sn O O O Ba Sn O O O Ba Sn O O O Ba Sn O O O Ba Sn O O O Ba Sn O O O Ba Sn O O O Ba Sn O O O Ba Sn O O O Ba Sn O O O Ba Sn O O O Ba Sn O O O Ba Sn O O O Ba Sn O O O Ba Sn O O O Ba Sn O O S S Pd Pd S S S S Pd Pd S S S S Pd Pd S S S S Pd Pd S S S S Pd Pd S S S S Pd Pd S S S S Pd Pd S S S S Pd Pd S S S S Pd Pd S S S S Pd Pd S S S S Pd Pd S S S S Pd Pd S S S S Pd Pd S S S S Pd Pd S S S S Pd Pd S S S S Pd Pd S S S S Pd Pd S S S S Pd Pd S S", "substrate_atoms": 140, "positions_from_the_learned_potential_A": [[-10.31, 4.47, 7.59], [-12.37, 5.68, 8.59], [-10.31, 2.97, 8.83], [-12.37, 2.62, 8.74], [-10.31, 1.3, 10.03], [-10.31, 4.23, 10.41], [-12.37, 2.89, 11.72], [-10.31, 5.83, 11.67], [-12.37, 0.02, 11.66], [-10.31, 4.37, 13.14], [-10.31, 1.46, 13.14], [-12.37, 0.0, 14.6], [-10.31, 2.92, 14.6], [-12.37, 2.92, 14.6], [-10.31, 1.46, 16.05], [-10.31, 4.37, 16.05], [-12.37, 2.92, 17.51], [-10.31, 0.0, 17.51], [-12.37, 0.0, 17.51], [-10.31, 4.37, 18.97], [-10.31, 1.46, 18.97], [-12.37, 0.0, 20.43], [-10.31, 2.92, 20.43], [-12.37, 2.92, 20.43], [-10.31, 1.46, 21.88], [-10.31, 4.37, 21.88], [-12.39, 2.9, 23.25], [-10.3, 5.83, 23.31], [-12.37, 0.0, 23.38], [-10.29, 4.4, 24.82], [-10.28, 1.36, 24.84], [-12.42, 5.77, 26.22], [-10.3, 2.9, 26.11], [-12.29, 2.71, 26.23], [-10.36, 4.42, 27.68], [-6.18, 4.47, 7.59], [-8.25, 5.68, 8.59], [-6.18, 2.97, 8.83], [-8.25, 2.62, 8.74], [-6.18, 1.3, 10.03], [-6.19, 4.23, 10.41], [-8.25, 2.89, 11.72], [-6.19, 5.83, 11.67], [-8.25, 0.02, 11.66], [-6.18, 4.37, 13.14], [-6.18, 1.46, 13.14], [-8.25, 0.0, 14.6], [-6.18, 2.92, 14.6], [-8.25, 2.92, 14.6], [-6.18, 1.46, 16.05], [-6.18, 4.37, 16.05], [-8.25, 2.92, 17.51], [-6.18, 0.0, 17.51], [-8.25, 0.0, 17.51], [-6.18, 4.37, 18.97], [-6.18, 1.46, 18.97], [-8.25, 0.0, 20.43], [-6.18, 2.92, 20.43], [-8.25, 2.92, 20.43], [-6.18, 1.46, 21.88], [-6.18, 4.37, 21.88], [-8.23, 2.9, 23.25], [-6.18, 5.82, 23.34], [-8.24, 5.83, 23.37], [-6.21, 4.22, 24.61], [-6.27, 1.31, 25.02], [-8.23, 5.8, 26.33], [-6.19, 2.98, 26.18], [-8.33, 2.73, 26.36], [-6.33, 4.53, 27.35], [-2.06, 4.47, 7.59], [-4.12, 5.68, 8.59], [-2.06, 2.97, 8.83], [-4.12, 2.62, 8.74], [-2.06, 1.3, 10.03], [-2.07, 4.23, 10.41], [-4.13, 2.89, 11.72], [-2.06, 5.83, 11.67], [-4.12, 0.02, 11.66], [-2.06, 4.37, 13.14], [-2.06, 1.46, 13.14], [-4.12, 0.0, 14.6], [-2.06, 2.92, 14.6], [-4.12, 2.92, 14.6], [-2.06, 1.46, 16.05], [-2.06, 4.37, 16.05], [-4.12, 2.92, 17.51], [-2.06, 0.0, 17.51], [-4.12, 0.0, 17.51], [-2.06, 4.37, 18.97], [-2.06, 1.46, 18.97], [-4.12, 0.0, 20.43], [-2.06, 2.92, 20.43], [-4.12, 2.92, 20.43], [-2.06, 1.46, 21.88], [-2.06, 4.37, 21.88], [-4.11, 2.91, 23.29], [-2.06, 5.83, 23.36], [-4.13, 0.04, 23.42], [-2.06, 4.25, 24.66], [-2.04, 1.31, 25.04], [-4.11, 5.75, 26.48], [-2.06, 2.98, 26.22], [-4.15, 2.69, 26.29], [-2.07, 4.45, 27.5], [-14.43, 4.47, 7.59], [-16.49, 5.68, 8.59], [-14.43, 2.97, 8.83], [-16.49, 2.62, 8.74], [-14.43, 1.3, 10.03], [-14.43, 4.23, 10.41], [-0.0, 2.89, 11.72], [-14.43, 5.83, 11.67], [-0.0, 0.02, 11.66], [-14.43, 4.37, 13.14], [-14.43, 1.46, 13.14], [0.0, 0.0, 14.6], [-14.43, 2.92, 14.6], [0.0, 2.92, 14.6], [-14.43, 1.46, 16.05], [-14.43, 4.37, 16.05], [0.0, 2.92, 17.51], [-14.43, 0.0, 17.51], [0.0, 0.0, 17.51], [-14.43, 4.37, 18.97], [-14.43, 1.46, 18.97], [0.0, 0.0, 20.43], [-14.43, 2.92, 20.43], [0.0, 2.92, 20.43], [-14.43, 1.46, 21.88], [-14.43, 4.37, 21.88], [-0.02, 2.9, 23.3], [-14.45, 5.83, 23.33], [-16.49, 0.03, 23.41], [-14.41, 4.28, 24.65], [-14.38, 1.33, 25.0], [-16.49, 5.74, 26.45], [-14.43, 2.99, 26.19], [-16.47, 2.72, 26.29], [-14.21, 4.43, 27.47], [-3.92, 1.58, 48.41], [-2.34, 4.5, 48.41], [-1.77, 0.91, 47.8], [-15.49, 3.83, 47.81], [-16.08, 0.25, 47.29], [-1.18, 3.17, 47.29], [-2.34, 0.23, 44.83], [-3.93, 3.14, 44.83], [-15.5, 0.89, 44.26], [-1.76, 3.8, 44.27], [-1.18, 1.54, 43.7], [-16.09, 4.46, 43.7], [-3.93, 1.55, 41.26], [-2.34, 4.46, 41.27], [-1.76, 0.89, 40.7], [-15.5, 3.81, 40.7], [-16.09, 0.23, 40.13], [-1.18, 3.15, 40.13], [-2.34, 0.23, 37.7], [-3.93, 3.14, 37.7], [-15.5, 0.89, 37.13], [-1.76, 3.8, 37.13], [-1.18, 1.54, 36.57], [-16.09, 4.46, 36.57], [-3.93, 1.55, 34.13], [-2.34, 4.46, 34.13], [-1.76, 0.88, 33.57], [-15.5, 3.8, 33.57], [-16.08, 0.23, 33.0], [-1.17, 3.14, 33.02], [-2.35, 0.17, 30.65], [-3.92, 3.08, 30.75], [-15.55, 0.83, 30.03], [-1.79, 3.74, 30.12], [-1.23, 1.5, 29.47], [-16.18, 4.42, 29.53], [-9.42, 1.58, 48.41], [-7.84, 4.5, 48.41], [-7.27, 0.91, 47.8], [-4.5, 3.83, 47.81], [-5.09, 0.25, 47.29], [-6.67, 3.17, 47.29], [-7.84, 0.23, 44.83], [-9.43, 3.14, 44.83], [-4.51, 0.89, 44.26], [-7.26, 3.8, 44.27], [-6.67, 1.54, 43.7], [-5.1, 4.46, 43.7], [-9.42, 1.55, 41.26], [-7.84, 4.46, 41.27], [-7.26, 0.89, 40.7], [-4.51, 3.81, 40.7], [-5.09, 0.23, 40.13], [-6.67, 3.15, 40.13], [-7.84, 0.23, 37.7], [-9.43, 3.14, 37.7], [-4.51, 0.89, 37.13], [-7.26, 3.8, 37.13], [-6.67, 1.54, 36.57], [-5.1, 4.46, 36.57], [-9.42, 1.55, 34.13], [-7.84, 4.46, 34.13], [-7.26, 0.89, 33.59], [-4.51, 3.8, 33.56], [-5.1, 0.23, 33.01], [-6.69, 3.14, 32.99], [-7.86, 0.19, 30.21], [-9.4, 3.09, 30.21], [-4.5, 0.82, 30.1], [-7.24, 3.77, 29.75], [-6.56, 1.54, 29.24], [-4.99, 4.37, 29.53], [-14.92, 1.58, 48.41], [-13.34, 4.5, 48.41], [-12.76, 0.91, 47.8], [-9.99, 3.83, 47.81], [-10.59, 0.25, 47.29], [-12.17, 3.17, 47.29], [-13.34, 0.23, 44.83], [-14.93, 3.14, 44.83], [-10.01, 0.89, 44.26], [-12.76, 3.8, 44.27], [-12.17, 1.54, 43.7], [-10.59, 4.46, 43.7], [-14.92, 1.55, 41.26], [-13.34, 4.46, 41.27], [-12.76, 0.89, 40.7], [-10.0, 3.81, 40.7], [-10.59, 0.23, 40.13], [-12.17, 3.15, 40.13], [-13.34, 0.23, 37.7], [-14.92, 3.14, 37.7], [-10.01, 0.89, 37.13], [-12.76, 3.8, 37.13], [-12.17, 1.54, 36.57], [-10.59, 4.46, 36.57], [-14.92, 1.55, 34.13], [-13.34, 4.46, 34.13], [-12.75, 0.88, 33.57], [-10.02, 3.81, 33.6], [-10.59, 0.22, 32.98], [-12.17, 3.14, 33.0], [-13.35, 0.16, 30.44], [-14.91, 3.1, 30.51], [-10.04, 0.86, 29.69], [-12.82, 3.75, 29.7], [-12.27, 1.48, 29.22], [-10.67, 4.44, 29.24]], "relaxed_positions_A": [[-10.31, 4.47, 7.59], [-12.37, 5.68, 8.59], [-10.31, 2.97, 8.83], [-12.37, 2.62, 8.74], [-10.31, 1.3, 10.03], [-10.31, 4.23, 10.41], [-12.37, 2.89, 11.72], [-10.31, 5.83, 11.67], [-12.37, 0.02, 11.66], [-10.31, 4.37, 13.14], [-10.31, 1.46, 13.14], [-12.37, 0.0, 14.6], [-10.31, 2.92, 14.6], [-12.37, 2.92, 14.6], [-10.31, 1.46, 16.05], [-10.31, 4.37, 16.05], [-12.37, 2.92, 17.51], [-10.31, 0.0, 17.51], [-12.37, 0.0, 17.51], [-10.31, 4.37, 18.97], [-10.31, 1.46, 18.97], [-12.37, 0.0, 20.43], [-10.31, 2.92, 20.43], [-12.37, 2.92, 20.43], [-10.31, 1.46, 21.88], [-10.31, 4.37, 21.88], [-12.38, 2.89, 23.3], [-10.3, 5.82, 23.33], [-12.37, -0.01, 23.36], [-10.3, 4.38, 24.85], [-10.29, 1.38, 24.82], [-12.42, 5.78, 26.23], [-10.31, 2.88, 26.18], [-12.34, 2.73, 26.23], [-10.36, 4.48, 27.72], [-6.18, 4.47, 7.59], [-8.25, 5.68, 8.59], [-6.18, 2.97, 8.83], [-8.25, 2.62, 8.74], [-6.18, 1.3, 10.03], [-6.19, 4.23, 10.41], [-8.25, 2.89, 11.72], [-6.19, 5.83, 11.67], [-8.25, 0.02, 11.66], [-6.18, 4.37, 13.14], [-6.18, 1.46, 13.14], [-8.25, 0.0, 14.6], [-6.18, 2.92, 14.6], [-8.25, 2.92, 14.6], [-6.18, 1.46, 16.05], [-6.18, 4.37, 16.05], [-8.25, 2.92, 17.51], [-6.18, 0.0, 17.51], [-8.25, 0.0, 17.51], [-6.18, 4.37, 18.97], [-6.18, 1.46, 18.97], [-8.25, 0.0, 20.43], [-6.18, 2.92, 20.43], [-8.25, 2.92, 20.43], [-6.18, 1.46, 21.88], [-6.18, 4.37, 21.88], [-8.23, 2.89, 23.3], [-6.17, 5.82, 23.36], [-8.24, 5.82, 23.36], [-6.19, 4.2, 24.6], [-6.25, 1.32, 24.98], [-8.23, 5.81, 26.35], [-6.18, 3.0, 26.21], [-8.28, 2.75, 26.32], [-6.28, 4.61, 27.32], [-2.06, 4.47, 7.59], [-4.12, 5.68, 8.59], [-2.06, 2.97, 8.83], [-4.12, 2.62, 8.74], [-2.06, 1.3, 10.03], [-2.07, 4.23, 10.41], [-4.13, 2.89, 11.72], [-2.06, 5.83, 11.67], [-4.12, 0.02, 11.66], [-2.06, 4.37, 13.14], [-2.06, 1.46, 13.14], [-4.12, 0.0, 14.6], [-2.06, 2.92, 14.6], [-4.12, 2.92, 14.6], [-2.06, 1.46, 16.05], [-2.06, 4.37, 16.05], [-4.12, 2.92, 17.51], [-2.06, 0.0, 17.51], [-4.12, 0.0, 17.51], [-2.06, 4.37, 18.97], [-2.06, 1.46, 18.97], [-4.12, 0.0, 20.43], [-2.06, 2.92, 20.43], [-4.12, 2.92, 20.43], [-2.06, 1.46, 21.88], [-2.06, 4.37, 21.88], [-4.12, 2.9, 23.32], [-2.06, 5.83, 23.37], [-4.12, 0.04, 23.38], [-2.06, 4.25, 24.65], [-2.05, 1.34, 25.01], [-4.1, 5.77, 26.49], [-2.06, 2.99, 26.23], [-4.14, 2.7, 26.3], [-2.06, 4.48, 27.48], [-14.43, 4.47, 7.59], [-16.49, 5.68, 8.59], [-14.43, 2.97, 8.83], [-16.49, 2.62, 8.74], [-14.43, 1.3, 10.03], [-14.43, 4.23, 10.41], [-0.0, 2.89, 11.72], [-14.43, 5.83, 11.67], [-0.0, 0.02, 11.66], [-14.43, 4.37, 13.14], [-14.43, 1.46, 13.14], [0.0, 0.0, 14.6], [-14.43, 2.92, 14.6], [0.0, 2.92, 14.6], [-14.43, 1.46, 16.05], [-14.43, 4.37, 16.05], [0.0, 2.92, 17.51], [-14.43, 0.0, 17.51], [0.0, 0.0, 17.51], [-14.43, 4.37, 18.97], [-14.43, 1.46, 18.97], [0.0, 0.0, 20.43], [-14.43, 2.92, 20.43], [0.0, 2.92, 20.43], [-14.43, 1.46, 21.88], [-14.43, 4.37, 21.88], [-0.01, 2.9, 23.32], [-14.45, 5.83, 23.34], [-16.5, 0.03, 23.37], [-14.43, 4.26, 24.64], [-14.4, 1.34, 24.96], [-16.48, 5.75, 26.46], [-14.43, 3.0, 26.21], [-16.47, 2.71, 26.29], [-14.27, 4.52, 27.43], [-3.92, 1.58, 48.39], [-2.34, 4.5, 48.39], [-1.77, 0.91, 47.78], [-15.49, 3.83, 47.78], [-16.08, 0.26, 47.27], [-1.17, 3.17, 47.26], [-2.34, 0.23, 44.8], [-3.93, 3.14, 44.8], [-15.5, 0.89, 44.24], [-1.76, 3.8, 44.24], [-1.18, 1.55, 43.68], [-16.09, 4.46, 43.68], [-3.93, 1.55, 41.24], [-2.34, 4.46, 41.24], [-1.76, 0.89, 40.67], [-15.5, 3.81, 40.67], [-16.09, 0.23, 40.11], [-1.18, 3.15, 40.11], [-2.34, 0.23, 37.67], [-3.93, 3.14, 37.67], [-15.5, 0.89, 37.11], [-1.76, 3.8, 37.11], [-1.18, 1.55, 36.54], [-16.09, 4.46, 36.54], [-3.93, 1.55, 34.1], [-2.34, 4.46, 34.11], [-1.76, 0.89, 33.54], [-15.5, 3.81, 33.55], [-16.08, 0.23, 32.97], [-1.17, 3.15, 32.99], [-2.34, 0.18, 30.66], [-3.94, 3.07, 30.77], [-15.57, 0.85, 30.04], [-1.8, 3.74, 30.13], [-1.25, 1.49, 29.44], [-16.19, 4.43, 29.54], [-9.42, 1.58, 48.39], [-7.84, 4.5, 48.39], [-7.27, 0.91, 47.78], [-4.5, 3.83, 47.78], [-5.09, 0.26, 47.27], [-6.67, 3.17, 47.26], [-7.84, 0.23, 44.8], [-9.43, 3.14, 44.8], [-4.51, 0.89, 44.24], [-7.26, 3.8, 44.24], [-6.67, 1.55, 43.68], [-5.09, 4.46, 43.68], [-9.42, 1.55, 41.24], [-7.84, 4.46, 41.24], [-7.26, 0.89, 40.67], [-4.51, 3.81, 40.67], [-5.09, 0.23, 40.11], [-6.67, 3.15, 40.11], [-7.84, 0.23, 37.67], [-9.43, 3.14, 37.67], [-4.51, 0.89, 37.11], [-7.26, 3.8, 37.11], [-6.67, 1.55, 36.54], [-5.09, 4.46, 36.54], [-9.42, 1.55, 34.1], [-7.84, 4.46, 34.11], [-7.26, 0.89, 33.54], [-4.51, 3.8, 33.52], [-5.1, 0.23, 32.97], [-6.7, 3.14, 32.95], [-7.85, 0.21, 30.25], [-9.41, 3.13, 30.19], [-4.51, 0.84, 30.12], [-7.23, 3.79, 29.78], [-6.56, 1.54, 29.26], [-4.98, 4.37, 29.52], [-14.92, 1.58, 48.39], [-13.34, 4.5, 48.39], [-12.76, 0.91, 47.78], [-9.99, 3.83, 47.78], [-10.58, 0.26, 47.27], [-12.17, 3.17, 47.26], [-13.33, 0.23, 44.8], [-14.92, 3.14, 44.8], [-10.0, 0.89, 44.24], [-12.76, 3.8, 44.24], [-12.17, 1.55, 43.68], [-10.59, 4.46, 43.68], [-14.92, 1.55, 41.24], [-13.34, 4.46, 41.24], [-12.75, 0.89, 40.67], [-10.0, 3.81, 40.67], [-10.59, 0.23, 40.11], [-12.17, 3.15, 40.11], [-13.34, 0.23, 37.67], [-14.92, 3.14, 37.67], [-10.0, 0.89, 37.11], [-12.76, 3.8, 37.11], [-12.17, 1.55, 36.54], [-10.59, 4.46, 36.54], [-14.92, 1.55, 34.1], [-13.34, 4.46, 34.11], [-12.75, 0.89, 33.52], [-10.01, 3.81, 33.55], [-10.58, 0.23, 32.94], [-12.17, 3.15, 32.96], [-13.36, 0.21, 30.47], [-14.94, 3.12, 30.53], [-10.06, 0.91, 29.72], [-12.82, 3.78, 29.73], [-12.32, 1.5, 29.21], [-10.67, 4.5, 29.28]], "largest_force_eV_per_A": 0.054}, "notes_on_the_results": {"warnings": ["BaSnO₃'s bare levels, and so the dipole, are those of its partly filled plane, and may be far from a real surface's. So may the line-up, where the crystals hardly bond.", "Alone, the slab of PdS₂ has states deep in its gap, as a face that isn't fully reconstructed does. Its bare levels, the dipole and the work may therefore be far from a real surface's, and so may the line-up where the crystals hardly bond.", "In r²SCAN's narrower gaps the two crystals' bands overlap, so charge that passes between them may make the offsets too small."]}, "run_times": ["structure search with the learned potential PET-MAD and D3 (248 atoms): 521 s on 16 vCPUs (Intel Xeon).", "r²SCAN+rVV10 potentials and edges of a bulk crystal in our DFT code, 2 runs (5 to 12 atoms): 5 to 8 s each on 16 vCPUs (AMD EPYC).", "HSE06 band edges of a bulk crystal in our DFT code, 2 runs (5 to 12 atoms): 6 to 8 s each on 16 vCPUs (AMD EPYC).", "r²SCAN+rVV10 relaxation of a slab in our DFT code, 3 runs (108 to 248 atoms): 129 to 1,435 s each on 16 vCPUs (AMD EPYC).", "r²SCAN+rVV10 single point of a slab in our DFT code, 3 runs (108 to 248 atoms): 62 to 597 s each on 16 vCPUs (AMD EPYC, Intel Xeon)."]}